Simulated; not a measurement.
{"reaction": "Ru(C2H5)Cp(CO) + HCl → RuH(C2H5)CpCl(CO)", "what": "Oxidative addition in the gas: the metal inserts into the Cl–H bond of HCl.", "abbreviations": {"Cp": "cyclopentadienyl, C5H5"}, "about": "One reaction of two uncharged molecules in the gas. The first is a precursor for atomic layer or chemical vapour deposition, a fragment of one or the product of its earlier exchanges, and the other a co-reactant, etchant, by-product or radical that it may meet. Such reactions run where doses overlap, and are only analogues of those on a surface. The reaction was listed by rule, so the same pair may react faster in another way, and its molecules may never have been made. Each is taken as a monomer, though some, such as BH3 and many of Al's, dimerise. Formulas show which atoms are joined, and no multiple bonds.", "method": {"program": "PySCF 2.15.1, in Gaussian basis sets with density fitting. Elements beyond Kr have scalar-relativistic core potentials, and lighter ones no relativity.", "search": "The learned potential OrbMol-v2 searched each molecule's shapes, conformers and spins. It sought the path from random guesses with the bonds half made, and by drawing the free molecules together, and followed each saddle down on both sides. Isomers of one complex are taken to interconvert freely.", "structures": "The lowest few forms of each molecule and the lowest path's saddles were relaxed in ωB97X-D3(BJ), in def2-TZVP with def2-SVP on C and H. So were that path's intermediates, and the reactants' complex and the deepest one where the potential binds them by over 34 kJ/mol, in one whole spin. That functional also gave the harmonic vibrations (by finite differences), the dipoles, the Mayer bond orders and the Hirshfeld charges, whose free atoms are spherical, spin-restricted Hartree–Fock ones.", "energies": "Single points on those structures in def2-TZVPD, with no counterpoise correction. ωB97M-V is the main method, and each molecule has the spin that is lowest in it. Open shells are unrestricted, and so is a singlet saddle, pair's complex or molecule with a partly filled d shell, where ωB97X-D3(BJ) finds that lower. Those states were tested for stability only in that functional, from which the others start. The d⁰ molecules of Cr, Ru and Os were tested too, unless a doubt says otherwise, but are taken as open shells only where all four functionals prefer that by 8 kJ/mol or more, since exact exchange favours it. Other singlet molecules are restricted and untested. r²SCAN has no exact exchange, and usually puts barriers too low. Spin–orbit coupling is left out, but for the levels of free O, OH and halogen atoms, which are from separate first-order PBE0 runs in our DFT code.", "thermal_terms": "Ideal gases at 1 bar, of rigid rotors with unscaled harmonic vibrations, each in one conformer. The entropy of modes under about 100 cm⁻¹ is damped by Grimme's formula. All the methods share these terms.", "rates": "Transition-state theory from the free reactants over each saddle, with Eckart's tunnelling. That is in series with their meeting, as hard spheres 5 Å across, and with the products' parting, by detailed balance with such a meeting (or for a single product, with its falling apart at kT/h). They're forward rates, in the limit of high pressure, with any complex in a steady state. An error of 10 kJ/mol changes one eightfold at 300 °C. The shared entropies' error can be tenfold too, and isn't in the spread."}, "known_errors": ["Against measurements on small molecules, ωB97M-V missed three of our five marks. Its reaction enthalpies are off by 7 kJ/mol on average (8%) in 27 cases with no transition metal, which passed, and by 20 (24%) in 14 with one, which missed. Its 16 rates of abstraction are off threefold on average, which passed. Its 12 other rates are off twentyfold, and their changes between like cases by 106%, which missed. The worst are its only two of transition metals: Ti(NMe2)4 with NH3 is ten million times too slow, for no known reason, and Fe(CO)4 with H2, which changes spin, 20,000 times too fast. Its 20 activation energies are off by 7 kJ/mol (42%), which missed. In that order CCSD(T), which lacks that Ti case, is off by 6%, 16%, elevenfold, eightfold and 21%. Four more cases have no calculated rate. Nearly all the rates are of silanes and germanes, and none is of Mo, W, Ru, Rh or Ir, nor of an exchange between centres, a silylation, an addition to an oxo or a transfer of O.", "In 47 random cases with a rate, most of them small, a separate search from other random starts gave one over ten times higher in 1 (2%), by 300,000 times, and over ten times lower in 2.", "DFT refines only the potential's lowest saddle for a stage, unless that fails. "], "molecules": {"Ru(C2H5)Cp(CO)": {"spin": "singlet", "charges_e": ["Ru +0.29"], "dipole_D": 2.5, "symmetry_number": 1}, "HCl": {"spin": "singlet", "reacting_bonds": ["Cl–H 1.28 Å, order 0.99"], "charges_e": ["Cl -0.13"], "dipole_D": 1.26, "symmetry_number": 1}, "RuH(C2H5)CpCl(CO)": {"spin": "singlet", "reacting_bonds": ["Ru–Cl 2.37 Å, order 0.86", "Ru–H 1.57 Å, order 0.77"], "charges_e": ["Ru +0.38"], "dipole_D": 5.72, "symmetry_number": 1}}, "the_parted_bond_in_the_product": "Cl–H 2.42 Å, order 0.00", "reaction_enthalpy_at_298_K_kJ_mol": {"ωB97M-V": -36.8, "PW6B95-D3(BJ)": -33.7, "PBE0-D3(BJ)": -39.0, "r²SCAN-D4": -54.1, "range": "20.4 kJ/mol, 50% of their mean size", "signs": "agree"}, "of_which_zero_point_kJ_mol": 14.4, "reaction_entropy_at_298_K_J_mol_K": -146.3, "ωB97M-V_reaction_free_energy_at_1_bar_kJ_mol": {"100 °C": 17.9, "200 °C": 32.7, "300 °C": 47.5, "400 °C": 62.1}, "paths": [{"whole_spin": "singlet", "tries": 256, "path": "The lowest found. A lower one may exist.", "stages": [{"saddle_between": "the reactants' complex and the product, by descents on the potential, whose saddle is like this one", "imaginary_mode_cm-1": "557i", "enthalpy_over_the_free_reactants_at_298_K_kJ_mol": {"ωB97M-V": 27.8, "PW6B95-D3(BJ)": 30.2, "PBE0-D3(BJ)": 29.6, "r²SCAN-D4": 25.5, "range": "4.7 kJ/mol, 17% of their mean size", "signs": "agree"}, "of_which_zero_point_kJ_mol": 4.7, "entropy_at_298_K_J_mol_K": -123.6, "parting": ["Cl–H 1.30 Å, order 0.89"], "forming": ["Ru–Cl 2.56 Å, order 0.40", "Ru–H 2.37 Å, order 0.06"], "charge_on_the_first_reactants_atoms_e": -0.13, "structure_Å": "Ru 0.00 0.00 0.00; C 0.13 1.06 -1.83; H 0.34 2.13 -1.64; H -0.85 1.03 -2.33; C 1.21 0.51 -2.76; H 1.29 1.11 -3.69; H 2.21 0.52 -2.29; H 1.01 -0.53 -3.06; C -1.03 -1.60 1.16; H -1.53 -1.43 2.11; C -1.62 -1.42 -0.15; H -2.65 -1.14 -0.36; C -0.63 -1.80 -1.12; H -0.78 -1.78 -2.20; C 0.56 -2.12 -0.44; H 1.50 -2.43 -0.90; C 0.31 -2.00 0.98; H 1.03 -2.21 1.77; C -0.94 1.46 0.64; O -1.59 2.33 1.04; Cl 2.31 0.99 0.48; H 1.60 0.80 1.55"}], "lowest_complexes_found": [{"what": "the reactants' complex", "enthalpy_over_the_free_reactants_at_298_K_kJ_mol": {"ωB97M-V": -27.6, "PW6B95-D3(BJ)": -26.3, "PBE0-D3(BJ)": -30.7, "r²SCAN-D4": -30.5, "range": "4.4 kJ/mol, 15% of their mean size", "signs": "agree"}, "entropy_at_298_K_J_mol_K": -132.4, "parting": ["Cl–H 1.31 Å, order 0.89"], "forming": ["Ru–Cl 3.79 Å, order 0.04", "Ru–H 2.50 Å, order 0.05"], "charge_on_the_first_reactants_atoms_e": 0.08}]}], "rates": {"°C": [100, 200, 300, 400], "log10_rate_constant_cm3_per_molecule_and_s": {"ωB97M-V": [-16.7, -15.8, -15.1, -14.7], "PW6B95-D3(BJ)": [-17.1, -16.1, -15.4, -14.9], "PBE0-D3(BJ)": [-17.0, -16.0, -15.3, -14.8], "r²SCAN-D4": [-16.4, -15.5, -14.9, -14.5], "range": [0.7, 0.6, 0.5, 0.4]}, "ωB97M-V_log10_chance_per_collision": [-7.3, -6.4, -5.8, -5.4], "ωB97M-V_limited_at_300_°C_by": "a saddle", "ωB97M-V_tunnelling_factor_at_the_highest_saddle": [1.2, 1.1, 1.1, 1.1]}, "doubts": ["A single product has to lose its energy in collisions, so at a reactor's low pressure the rate can be far lower, or the product may fall apart in another way.", "Some of these results are doubtful; see the notes after them."], "notes_on_the_results": {"doubts": ["In ωB97X-D3(BJ) RuH(C2H5)CpCl(CO) has a singlet form at least 70 kJ/mol lower, in which a new C–H bond has formed, so it may not last."]}, "run_times": ["search over shapes, conformers and spins, with the learned potential OrbMol-v2, 3 runs (2 to 22 atoms): 10 to 243 s each on 4 vCPUs (AMD EPYC).", "ωB97X-D3(BJ) relaxations and vibrations, and single points in four functionals, in PySCF, 2 runs (20 to 22 atoms): 1,433 to 6,113 s each on 8 vCPUs (AMD EPYC).", "ωB97X-D3(BJ) relaxations and vibrations, and single points in four functionals, in PySCF (2 atoms): 8 s on 4 vCPUs (AMD EPYC).", "search for a reaction's path, with the learned potential OrbMol-v2, 2 runs (22 atoms): 582 to 642 s each on 16 vCPUs (Intel Xeon).", "ωB97X-D3(BJ) saddle search and vibrations, and single points in four functionals, in PySCF (22 atoms): 2,281 s on 8 vCPUs (Intel Xeon).", "ωB97X-D3(BJ) relaxation of a complex, its vibrations, and single points in four functionals, in PySCF (22 atoms): 2,755 s on 8 vCPUs (Intel Xeon)."]}